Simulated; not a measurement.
{"formula": "Gd3BiRh4O14", "space_group": "R-3m", "property": "band gap", "method": {"name": "HSE06, without phonons or spin–orbit coupling", "program": "dft", "known_error": "In our tests HSE06 and r²SCAN disagreed on which magnets are half-metals, as on Co₂MnSi and Co₂FeSi, and we have no test of one spin's gap against measurement."}, "notes": ["HSE06 exaggerates a metal's splitting of the spins, and can make a half-metal of one that really has no such gap, or no moments.", "The calculation keeps the crystal's symmetry, so it could miss a gap that needs orbitals or charges to order, or atoms to pair.", "Spin–orbit coupling, which is left out, can open a gap in a partly filled 4d or 5d shell.", "The remaining notes are on the crystal's structure and ground state.", "Without a U, r²SCAN can turn an insulating oxide or halide with moments into a metal.", "The magnetic orders were compared without spin–orbit coupling, which is strong on Rh, and can change which is lowest.", "r²SCAN can give a metal moments that are too large, or that the real one lacks, and can choose the wrong order."], "caution": "Some of these results are doubtful; see the notes after them.", "values": {"band_gap_eV": 0.0, "gap_of_one_spin_eV": 0.61}, "structure": {"cell": {"a": 7.193, "c": 17.79}, "sites": [["Gd", "9d", 0.5, 0, 0.5], ["Bi", "3a", 0, 0, 0], ["Rh", "3b", 0, 0, 0.5], ["Rh", "9e", 0.5, 0, 0], ["O", "6c", 0, 0, 0.1247], ["O", "18h", 0.1388, 0.8612, 0.6947], ["O", "18h", 0.1396, 0.8604, 0.4446]], "relaxed_in": "r²SCAN", "starting_structure": "a guess, made by putting other elements into another crystal's structure, and relaxing or resizing it with learned potentials"}, "ground_state": {"method": "r²SCAN", "program": "dft", "energy_above_hull_meV_per_atom": 0, "band_gap_eV": 0.0, "band_gap_with_spin_orbit_eV": 0.0, "magnetic_order": "ferromagnetic", "kind_of_order_is_decided_in_this_method": false}, "notes_on_the_results": {"notes": ["The bands touch, cross or nearly do, so any gap is under 0.05 eV.", "The band edges aren't followed once the gap has closed, so how far the bands overlap or have crossed is unknown.", "It is a half-metal in HSE06: the minority spin has a gap of 0.61 eV, with the Fermi level about 0.4 eV above the gap's lower edge.", "The moments change markedly in HSE06: one on Rh is 0.75 μB and has turned over, against 0.56 μB in r²SCAN.", "In r²SCAN it isn't a half-metal.", "The remaining notes are on the crystal's structure and ground state.", "The magnetic order is undecided, since the lowest states are too close to rank with confidence."]}, "run_times": {"this_property": ["HSE06 single point with band energies (22 atoms, 4×4×4 k-mesh, bands at 5 k-points, spin-polarised): 11 min on 16 vCPUs (Intel Xeon).", "HSE06 single point with band energies (22 atoms, 4×4×4 k-mesh, bands at 5 k-points, spin-polarised): 3.7 min on 32 vCPUs (Intel Xeon).", "PBEsol+U single point, 6 runs (22 atoms, 2×2×2 k-mesh, spin-polarised): 13 to 19 s each on 4 vCPUs (Intel Xeon), summing to 1.7 min.", "PBEsol+U search for the lowest filling of the orbitals (22 atoms, 2×2×2 k-mesh, spin-polarised, light settings): 7.5 min on 4 vCPUs (Intel Xeon).", "Together these used 5.6 vCPU-hours."]}}